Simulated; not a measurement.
{"formula": "AcTeBr", "space_group": "Pnma", "property": "band gap", "method": {"name": "HSE06, without phonons or spin–orbit coupling, but for the values that name the coupling", "program": "dft", "known_error": "In our tests on 150 semiconductors to which it gave 1 to 4 eV, HSE06 missed the measured gap by 0.3 eV on average, and was up to about 1 eV too narrow in ionic ones."}, "notes": ["The change that spin–orbit coupling makes to the gap is from HSE06 made self-consistent with it.", "In our tests on 16 gaps under 4 eV, HSE06 with the coupling was 0.2 eV narrower than measured on average, and it can be 1 eV narrower in an ionic crystal."], "values": {"band_gap_eV": 1.73, "gap_type": "direct", "valence_top_at": "Γ", "conduction_bottom_at": "Γ", "least_direct_gap_eV": 1.73, "band_gap_with_spin_orbit_eV": 1.46, "least_direct_gap_with_spin_orbit_eV": 1.46}, "structure": {"cell": {"a": 8.339, "b": 4.742, "c": 9.95}, "sites": [["Ac", "4c", 0.2483, 0.25, 0.1333], ["Te", "4c", 0.0422, 0.25, 0.8289], ["Br", "4c", 0.1346, 0.25, 0.4405]], "relaxed_in": "r²SCAN+rVV10", "starting_structure": "a guess, made by putting other elements into another crystal's structure, and relaxing or resizing it with learned potentials"}, "ground_state": {"method": "r²SCAN+rVV10", "program": "dft", "energy_above_hull_meV_per_atom": 0, "band_gap_eV": 1.41, "band_gap_with_spin_orbit_eV": 1.18, "magnetic_order": "none"}, "run_times": {"this_property": ["HSE06 single point, 2 runs (12 atoms): 14 s (8 k-points) and 41 s (32 k-points) on 16 vCPUs (Intel Xeon).", "HSE06+SOC single point (12 atoms, 8 k-points): 8.7 min on 32 vCPUs (Intel Xeon).", "Together these used 4.9 vCPU-hours."]}}